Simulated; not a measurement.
{"property": "how strain changes a point defect's energies", "host": "hexagonal La2O3", "formula": "La2O3", "defect": "Sr on a site of La paired with an interstitial H", "symbol": "Sr_La–H_i", "method": "Plane-wave PAW DFT, in a supercell of 120 sites with one k-point away from Γ, Gaussian smearing of 0.01 eV and no symmetry, at 0 K and without vibrations, dispersion or spin–orbit coupling. Each charge starts from its own lowest site, structure and spin, which a search of many sites, rebonded shapes and random moves had found in r²SCAN and HSE06, without strain and with an older build. HSE06 relaxed the atoms to 0.005 eV/Å without strain, and to 0.01 at each strain of the series. DD-r²SCAN and r²SCAN each moved the atoms again, without strain. Each method has its own lattice and elastic constants, and its cutoff's middle is 510 eV in HSE06, 570 eV in DD-r²SCAN and 570 eV in r²SCAN. DD-r²SCAN is a dielectric-dependent global hybrid on r²SCAN, whose 22.5% of exact exchange is the inverse of r²SCAN's optical permittivity. Each relaxed cell was searched for lower electronic states. A strained one starts from the unstrained structure and magnetic order, so another form may come lower under strain. Dipoles come from the stress less the perfect supercell's, averaged over the defect's own symmetry. Charged formation energies have Kumagai and Oba's correction, with r²SCAN's static permittivity and its slope in the strain. Their dipoles take the band edge's own slope, in place of the program's estimated offset.", "known_error": "Against measurements, and as a share of their mean size, HSE06 missed the volumes of 12 dopants in Si, Ge, GaAs and diamond by 20% on average, the pressure shifts of 16 levels in Si, Ge, GaAs and InP by 19%, and the traceless dipoles of 6 defects in Si and diamond by 26%, with every clear sign right. Most of those levels' shifts are largely the band's own. No other host was checked, and so no oxide or nitride.", "definitions": "Strain and stress are positive in tension. The conventional cell's a lies along x and its b in the plane of x and y, and tensors are listed as xx, yy, zz, yz, xz and xy. The elastic dipole is minus the formation energy's slope in the strain, with the atoms' chemical potentials fixed. The relaxation volume is that energy's slope in the pressure, where 1 Å³ is 6.24 meV/GPa. It's the crystal's change of volume at a fixed number of sites. An atom's listed neighbours are only its nearest, and may leave out bonds that are over about a tenth longer. A charged defect's values depend on where its electrons go, and have the Fermi level tied to the valence band's top unless they name the conduction band. Where a strain splits either edge, dipoles and slopes take its mean, while the series takes the highest valence state and the lowest conduction one. In this host two valleys of the valence band's top are nearly level, so its slope is a blend of theirs. Under biaxial strain the crystal is a film on the named plane with a free face, and under uniaxial stress a bar along the named direction with free sides, both by linear elasticity. Slopes are for the printed orientation under each equivalent plane or direction. The series takes at each sign the one that lowers the energy most, as if the defect could turn. Each charge is oriented and turned by itself, so the difference of two charges' printed slopes needn't be a level's. The values hold only for the printed form and its copies under the host's symmetry. Any form on an unlike site or along an unlike bond wasn't strained, though it can lie close in energy and have slopes of the other sign.", "notes": ["At the charge -2: In the search this pair lay above its separated parts at every Fermi level, so it isn't bound, and would last only while they can't move.", "By the search it can also take the charge +1, at which it wasn't strained."], "host_crystal": {"space_group": "P-3m1", "a_b_c_Å": {"HSE06": [3.919, 3.919, 6.139], "DD-r²SCAN": [3.923, 3.923, 6.111], "r²SCAN": [3.935, 3.935, 6.127]}, "volume_per_atom_Å3": {"HSE06": 16.33, "DD-r²SCAN": 16.29, "r²SCAN": 16.43}, "bulk_modulus_GPa": {"HSE06": 117, "DD-r²SCAN": 121, "r²SCAN": 116}, "elastic_constants_in_HSE06_GPa": {"C11": 215, "C12": 127, "C13": 83, "C14": 35, "C24": -35, "C33": 138, "C44": 63, "C56": 35, "C66": 44}, "band_gap_eV": {"HSE06": 5.28, "DD-r²SCAN": 6.05, "r²SCAN": 4.23}, "gap_under_pressure_meV_per_GPa": {"HSE06": 5.2, "DD-r²SCAN": 3.0, "r²SCAN": 1.8}, "dipole_to_add_per_unit_charge_for_the_conduction_band_in_HSE06_eV": [3.6, 3.6, -1.3, 0.0, 0.0, 0.0]}, "states": [{"charge": 0, "net_spin_μB": 0, "structure_in_HSE06": {"point_group_within_0.1_Å": "1", "in_words": "One H lies between the sites, with 1 O at 0.97 Å. One Sr has 4 O at 2.34 to 2.50 Å, 1 H at 2.35 Å and 2 O at 2.72 to 2.86 Å, and lies 0.21 Å from a site of La, which in the perfect crystal has 7 neighbours at a mean 2.53 Å.", "nearest_atoms_Å": ["Sr -0.79 -0.76 0.42", "H 0.79 0.76 -0.43", "O 1.34 0.53 -1.19", "O -0.51 1.62 0.87", "O -2.77 -1.82 1.08", "O 1.34 -1.74 1.04", "O -0.71 -0.64 2.92", "O -0.67 -2.95 -1.20", "O -2.73 0.56 -1.21"]}, "Bader_charges_and_volumes_in_HSE06": "H +0.52 e and 1.9 Å³; Sr +1.57 e and 16.5 Å³; the perfect host's La +2.13 e and 18.6 Å³; the perfect host's O -1.42 e and 14.8 Å³", "elastic_dipole_eV": {"HSE06": [5.3, 8.3, 2.9, -0.7, 1.6, 2.2], "DD-r²SCAN": [5.1, 7.9, 2.3, -0.6, 1.5, 2.1], "r²SCAN": [4.9, 7.8, 2.3, -0.6, 1.5, 2.1]}, "relaxation_volume_Å3": {"HSE06": 6.0, "DD-r²SCAN": 5.1, "r²SCAN": 5.2}, "slopes_of_the_formation_energy": {"meV_per_%_of_biaxial_strain": {"(0 0 1)": {"HSE06": -101, "DD-r²SCAN": -101, "r²SCAN": -97}}, "meV_per_%_of_strain_under_uniaxial_stress": {"[1 0 0]": {"HSE06": 1, "DD-r²SCAN": -1, "r²SCAN": 0}, "[1 1 0]": {"HSE06": -44, "DD-r²SCAN": -48, "r²SCAN": -47}, "[0 1 0]": {"HSE06": -8, "DD-r²SCAN": -9, "r²SCAN": -9}}}}, {"charge": -2, "net_spin_μB": 0, "structure_in_HSE06": {"point_group_within_0.1_Å": "m", "in_words": "One H lies between the sites, with 6 O at 2.52 to 2.62 Å, 3 La at 2.55 to 2.56 Å, 2 La at 2.71 to 2.72 Å, 1 Sr at 2.77 Å and 1 O at 2.94 Å. One Sr has 4 O at 2.43 to 2.58 Å, 1 H at 2.77 Å and 2 O at 2.83 to 2.91 Å, and lies on a site of La, which in the perfect crystal has 7 neighbours at a mean 2.53 Å.", "nearest_atoms_Å": ["H 0.97 -0.56 -0.82", "Sr -0.97 0.56 0.81", "O -1.08 -1.80 0.23", "O 1.02 1.83 0.24", "O -3.03 1.75 0.19", "O 3.03 0.64 -1.63", "O 0.96 -2.94 -1.64", "La 2.84 -1.64 -2.19", "La 0.95 1.63 -2.15", "La -0.93 -1.63 -2.15", "O -1.11 0.65 -1.76", "O 3.01 -1.74 0.23", "La 2.85 0.54 0.80", "La 0.95 -2.74 0.80", "O 1.05 -0.62 2.40", "O -3.09 -0.59 2.43", "O 0.99 -0.57 -3.76"]}, "Bader_charges_and_volumes_in_HSE06": "H -0.61 e and 7.8 Å³; Sr +1.58 e and 16.7 Å³", "elastic_dipole_eV": {"HSE06": [9.8, 9.5, 3.0, -0.2, 0.3, -0.2], "DD-r²SCAN": [9.4, 9.2, 2.1, -0.2, 0.3, -0.2], "r²SCAN": [10.0, 9.8, 1.0, -0.2, 0.3, -0.2]}, "relaxation_volume_Å3": {"HSE06": 7.6, "DD-r²SCAN": 6.3, "r²SCAN": 5.9}, "relaxation_volume_with_the_Fermi_level_at_the_conduction_band_Å3": {"HSE06": 6.0, "DD-r²SCAN": 5.3, "r²SCAN": 5.3}, "slopes_of_the_formation_energy": {"meV_per_%_of_biaxial_strain": {"(0 0 1)": {"HSE06": -156, "DD-r²SCAN": -159, "r²SCAN": -184}}, "meV_per_%_of_strain_under_uniaxial_stress": {"[1 0 0], [0 1 0]": {"HSE06": -30, "DD-r²SCAN": -34, "r²SCAN": -38}, "[1 1 0]": {"HSE06": -19, "DD-r²SCAN": -24, "r²SCAN": -29}}}}], "levels": [{"transition": "(0/-2)", "above_the_valence_band_eV": {"HSE06": 3.51, "DD-r²SCAN": 3.94, "r²SCAN": 2.73}, "growth_of_its_distance_from_the_valence_band_meV_per_GPa": {"HSE06": 5, "DD-r²SCAN": 4, "r²SCAN": 2}, "growth_of_its_distance_from_the_conduction_band_meV_per_GPa": {"HSE06": 0, "DD-r²SCAN": -1, "r²SCAN": 0}}], "agreement_of_the_methods": "Each of the defect's volumes and slopes has 3 methods. Of the 10 that aren't close to zero, they agree on every sign, and their range is a median 16% of the largest size. They agree on the order of the charges' volumes.", "series_in_HSE06": {"hydrostatic_pressure": {"volume_change_%": [-1.5, 0.0, 1.5], "pressure_GPa": [1.81, 0.0, -1.7], "band_gap_eV": [5.284, 5.28, 5.272], "charge_0": {"change_in_formation_energy_meV": [63, 0, -70], "mean_distance_from_H_to_its_1_nearest_O_Å": [0.968, 0.967, 0.967], "mean_distance_from_Sr_to_its_4_nearest_O_Å": [2.416, 2.427, 2.437]}, "charge_-2": {"change_in_formation_energy_meV": [76, 0, -87], "mean_distance_from_H_to_its_6_nearest_O_Å": [2.563, 2.572, 2.582], "mean_distance_from_Sr_to_its_4_nearest_O_Å": [2.461, 2.473, 2.484]}, "(0/-2)_above_the_valence_band_eV": [3.521, 3.505]}, "biaxial_strain_on_(0 0 1)": {"strain_%": [-2.0, -1.0, 0.0, 1.0, 2.0], "stress_GPa": [-5.24, -2.52, 0.0, 2.3, 4.39], "volume_change_per_unit_strain": 0.79, "band_gap_eV": [5.377, 5.353, 5.28, 5.163, 5.05], "rise_of_the_valence_top_beyond_its_mean_slope_meV": [62, 15, 0, 29, 56], "charge_0": {"change_in_formation_energy_meV": [186, 97, 0, -105, -221], "mean_distance_from_H_to_its_1_nearest_O_Å": [0.968, 0.968, 0.967, 0.967, 0.967], "mean_distance_from_Sr_to_its_4_nearest_O_Å": [2.398, 2.412, 2.427, 2.443, 2.459]}, "charge_-2": {"change_in_formation_energy_meV": [190, 128, 0, -218, -434], "mean_distance_from_H_to_its_6_nearest_O_Å": [2.534, 2.553, 2.572, 2.592, 2.612], "mean_distance_from_Sr_to_its_4_nearest_O_Å": [2.446, 2.459, 2.473, 2.487, 2.502]}}, "uniaxial_stress_along_[1 0 0]_unless_another_is_named": {"strain_%": [-1.0, 0.0, 1.0], "stress_GPa": [-0.83, 0.0, 0.81], "volume_change_per_unit_strain": 0.13, "band_gap_eV": [5.257, 5.28, 5.249], "rise_of_the_valence_top_beyond_its_mean_slope_meV": [35, 0, 14], "charge_0": {"direction": ["[1 0 0]", null, "[1 1 0]"], "change_in_formation_energy_meV": [-0.0, 0, -42], "mean_distance_from_H_to_its_1_nearest_O_Å": [0.969, 0.967, 0.969], "mean_distance_from_Sr_to_its_4_nearest_O_Å": [2.426, 2.427, 2.432]}, "charge_-2": {"direction": ["[1 1 0]", null, "[1 0 0]"], "change_in_formation_energy_meV": [-54, 0, -59], "mean_distance_from_H_to_its_6_nearest_O_Å": [2.569, 2.572, 2.576], "mean_distance_from_Sr_to_its_4_nearest_O_Å": [2.472, 2.473, 2.476]}}}, "run_times": ["HSE06 relaxation and search for lower states of the perfect supercell, in the DFT code (120 atoms): 48 s on one H200.", "HSE06 relaxation and search for lower states, in the DFT code, 2 runs (121 atoms): 33 to 35 s each on one H100.", "HSE06 relaxations and searches for lower states under strain of the perfect supercell, in the DFT code, 4 runs (120 atoms): 49 to 87 s each on one H200.", "HSE06 relaxations and searches for lower states under strain, in the DFT code, 2 runs (121 atoms): 197 to 199 s each on one H100.", "DD-r²SCAN relaxation and search for lower states of the perfect supercell, in the DFT code (120 atoms): 39 s on one H200.", "DD-r²SCAN relaxation and search for lower states, in the DFT code, 2 runs (121 atoms): 42 to 48 s each on one H100.", "r²SCAN relaxation and search for lower states of the perfect supercell, in the DFT code (120 atoms): 177 s on 8 vCPUs (AMD EPYC).", "r²SCAN relaxation and search for lower states, in the DFT code, 2 runs (121 atoms): 262 to 276 s each on 8 vCPUs (AMD EPYC 9755)."]}